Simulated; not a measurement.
{"series": "Adsorption of the hydrogen halides on β-Si₃N₄(0001) with 6.0 OH and 6.0 NH per nm², beyond DFT", "what_changes": "the halogen", "about": "These values are gathered from the members' own records, and the series may have further members that aren't given here. A pair of members is compared in the methods that have both. The methods disagree on it if two put it in opposite orders, each by more than any stated margin, and it's otherwise too close to tell if one is within that margin. Signs are counted likewise. A percentage is null where the mean size is within the margin. Agreement between methods doesn't show that they're right.", "quantities": [{"quantity": "adsorption energy, in eV", "methods_and_checks": ["Plane-wave PAW DFT, with one adsorbate in a periodic slab's cell. A learned potential proposed the poses, r²SCAN+rVV10 relaxed the best, and the other functionals took its lowest structure, which they relaxed again on metals and left as it was elsewhere, so another form may be lower in them. Each value is for the lowest structure found in which the adsorbate stays whole, counted from the clean slab and the free adsorbate, and is negative for binding. A member that reacted in every start, or in effect in its lowest structure, is missing. Reactions weren't searched for and no barrier was calculated, so a member with no remark on a lower product may be only metastable too. Members can also differ in their cell, as each one's coverage shows, and unlike surfaces in their slab's thickness and in how fully they're ended. The methods beyond DFT are single points on r²SCAN+rVV10's structures. The RPA takes the whole slab and PBEsol's orbitals, and rSE adds renormalised single excitations. A CCSD(T)-corrected value is RPA+rSE's on the slab, or failing that r²SCAN+rVV10's, plus CCSD(T)'s difference from it on a capped cluster."], "members": [{"member": "HF", "note": "0.7 per nm²; hydrogen-bonded; counted from a metastable form of the clean slab; in r²SCAN+rVV10 its class is unchecked against measurements; in CCSD(T) its class is unchecked against measurements", "CCSD(T)-corrected": -0.46, "RPA+rSE": -0.5, "RPA": -0.4, "r²SCAN+rVV10": -0.58, "rev-vdW-DF2": -0.52, "RPBE-D3": -0.44, "HSE06-D3": -0.52, "ωB97M-V": -0.5}, {"member": "HCl", "note": "0.7 per nm²; hydrogen-bonded; counted from a metastable form of the clean slab; in r²SCAN+rVV10 its class is unchecked against measurements; in CCSD(T) its class is unchecked against measurements", "CCSD(T)-corrected": -0.25, "RPA+rSE": -0.26, "RPA": -0.19, "r²SCAN+rVV10": -0.36, "rev-vdW-DF2": -0.33, "RPBE-D3": -0.29, "HSE06-D3": -0.36, "ωB97M-V": -0.28}], "agreement": {"margin": 0.05, "all methods": {"on_each_member's_sign": {"agree": 2, "disagree": 0}, "on_each_pair's_order": {"agree": 1, "disagree": 0}}, "RPA+rSE against CCSD(T)-corrected": {"on_each_member's_sign": {"agree": 2, "disagree": 0}, "on_each_pair's_order": {"agree": 1, "disagree": 0}, "mean_difference": -0.025, "mean_absolute_difference_as_percent_of_the_mean_size": 7.0, "mean_absolute_difference_in_changes_between_members_as_percent_of_their_mean_size": 14.3}, "RPA against CCSD(T)-corrected": {"on_each_member's_sign": {"agree": 2, "disagree": 0}, "on_each_pair's_order": {"agree": 1, "disagree": 0}, "mean_difference": 0.06, "mean_absolute_difference_as_percent_of_the_mean_size": 16.9, "mean_absolute_difference_in_changes_between_members_as_percent_of_their_mean_size": 0.0}, "r²SCAN+rVV10 against CCSD(T)-corrected": {"on_each_member's_sign": {"agree": 2, "disagree": 0}, "on_each_pair's_order": {"agree": 1, "disagree": 0}, "mean_difference": -0.115, "mean_absolute_difference_as_percent_of_the_mean_size": 32.4, "mean_absolute_difference_in_changes_between_members_as_percent_of_their_mean_size": 4.8}, "rev-vdW-DF2 against CCSD(T)-corrected": {"on_each_member's_sign": {"agree": 2, "disagree": 0}, "on_each_pair's_order": {"agree": 1, "disagree": 0}, "mean_difference": -0.07, "mean_absolute_difference_as_percent_of_the_mean_size": 19.7, "mean_absolute_difference_in_changes_between_members_as_percent_of_their_mean_size": 9.5}, "RPBE-D3 against CCSD(T)-corrected": {"on_each_member's_sign": {"agree": 2, "disagree": 0}, "on_each_pair's_order": {"agree": 1, "disagree": 0}, "mean_difference": -0.01, "mean_absolute_difference_as_percent_of_the_mean_size": 8.5, "mean_absolute_difference_in_changes_between_members_as_percent_of_their_mean_size": 28.6}, "HSE06-D3 against CCSD(T)-corrected": {"on_each_member's_sign": {"agree": 2, "disagree": 0}, "on_each_pair's_order": {"agree": 1, "disagree": 0}, "mean_difference": -0.085, "mean_absolute_difference_as_percent_of_the_mean_size": 23.9, "mean_absolute_difference_in_changes_between_members_as_percent_of_their_mean_size": 23.8}, "ωB97M-V against CCSD(T)-corrected": {"on_each_member's_sign": {"agree": 2, "disagree": 0}, "on_each_pair's_order": {"agree": 1, "disagree": 0}, "mean_difference": -0.035, "mean_absolute_difference_as_percent_of_the_mean_size": 9.9, "mean_absolute_difference_in_changes_between_members_as_percent_of_their_mean_size": 4.8}}}]}